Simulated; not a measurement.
{"film": "amorphous In–Sc oxide (In:Sc = 5:1)", "defect": "an oxygen vacancy", "series": "Oxygen vacancies in amorphous In–Sc oxide (In:Sc = 5:1), from site to site", "method": "Plane-wave PAW DFT in our DFT code, at the one k-point (¼, ¼, ¼) and at the film's own fixed lattice. r²SCAN found the structures, with the middle of a smooth cutoff at 330 eV in the searches and then at 540 eV. HSE06, DD-PBE0 and HISS are single points at those structures, at 510 eV. DD-PBE0 has 1/ε∞ = 0.246 of exact exchange, by the film's calculated ε∞, and HISS is a double range-separated hybrid. An even number of electrons was relaxed without spin, and then tested for a lower magnetic state in r²SCAN, but in the hybrids only at saddles with a narrow gap. \"HSE06, relaxed\" is no single point, but has each structure converged again in HSE06. At each charge DFT relaxed starting structures about the site, and for a full shell that stayed there a learned potential proposed more. The lowest form at the site was taken, which needn't be the lowest in the cell. Where hops were searched, it then settled, step by step, into any lower minimum that it reaches with its electrons kept, either over less than 0.2 eV or, if that minimum is no hop away, by a way no higher than its lowest hop. Values are for the settled form unless they say otherwise. A vacancy lies at that O site of the perfect film which is left over when all O are matched to those by the least movement, so it can move while trapped electrons stay on some of the same metals. An ionised one often settles at another site, and its main level then includes that move. Annealing, which wasn't done, would let an ionised one find lower sites and the glass close up further about it, and so raise its levels. Where no other start held two electrons, some moved metals or an O by 1 to 3 Å to make room for them, and how fast such a form arises is unknown. A hop moves an O or H by over 1.5 Å to another site, or changes what an H is bonded to. It keeps any trapped electrons at every minimum and saddle on its way, and in r²SCAN has a barrier back of at least 0.15 eV. Its barrier is r²SCAN's highest saddle over the start, with no zero-point energy or correction for images. Where it has several, those within 0.1 eV of that one were tested too, and some lower ones, as where its prefactor is large. Its rate adds the waiting time over any of them that lengthens the wait by a quarter or more in some method. An untested one may still be the slowest. A rate is along that one way, and counts no time in any minimum but the start. A hop's end may fall further. A single hop may be undone, so these aren't the activation energies of diffusion. Climbing-image nudged elastic bands (NEBs) ran towards the likeliest neighbouring minima. A saddle was sought at each hump, and any that converged was relaxed down both sides, until saddles, or NEBs with no hump, joined the two ends, or a few rounds had run. The lowest hops found are given, with each sort of end in turn. Rates are from harmonic transition-state theory with quantum modes and no thermal expansion, times Skodje and Truhlar's tunnelling factor for a parabolic barrier. A prefactor is one saddle's rate divided by exp(−barrier/kT), so it includes the zero-point energy, which the barrier leaves out. Every method's rate has r²SCAN's prefactor, in which any other mode within 15 cm⁻¹ of zero counts as 15. The modes are the whole cell's, at the lower cutoff. Structures and charges are r²SCAN's. A metal counts as bonded to O and to H within 2.65 and 2.45 Å for In and 2.7 and 2.5 Å for Sc. A bond to O is broken or made if it passes that by 0.15 Å on both sides. Coordinates are in Å from the O, the vacant site, the H or the middle of two H.", "film's_making": "The film is modelled by 6 cubic and periodic cells of 150 atoms, with no surface and no hydrogen of their own. They're fully oxidised (In at +3, Sc at +3), so no cation dopes them, and they have no carriers. A learned potential cooled each from a melt, at 30 K/ps from 1,900 to 700 K, at no pressure. Its cations began mixed at random, and cells so small can't show whether they would separate. 2 more of this film's cells were dropped for beginning to crystallise. r²SCAN relaxed the cells to zero pressure, though a cube keeps a shear stress, mostly of 1 to 2 GPa, and aged them: it put a vacancy (neutral, and +2) or a proton at each O, or a hydride beside each metal atom, relaxed, undid that and relaxed again, and kept forms that were over 0.04 eV lower with no O–O or metal–metal bond. A wider search can still find lower ones. A sputtered or ALD film isn't made so, and its structure may differ.", "known_errors": "A random sample of defects was repeated, across some tens of amorphous oxides of In or Sn with various other cations. At the same structures, 55 r²SCAN barriers differed in VASP by 0.04 eV (root mean square; 5% of their mean). Against the RPA at the same structures, 227 barriers differed by 14% of their mean in r²SCAN, 8% in HSE06, 7% in DD-PBE0 and 18% in HISS (root mean squares). On average r²SCAN's were 7% lower, and HISS's 7% higher. The following tests are of the same methods in amorphous In–Ga–Zn oxides, and not in this film. At 34 sites r²SCAN's search was repeated with twice the effort and another seed. Of their 50 lowest barriers, 37 stayed within 0.05 eV. The rest moved by a median of 24%, and three several-fold, mostly as the defect began in another form. At the full cutoff and with opposite finite differences, 12 hops' r²SCAN prefactors moved by 0.08 of a decade (root mean square; 20%), but the harmonic approximation itself wasn't tested. Converged again in cells eight times as large, in r²SCAN at the lower cutoff, 61 barriers moved by 0.10 eV (root mean square; 12% of their mean), and most where the defect rearranges the film widely. Nine more had saddles whose filled level lay over r²SCAN's conduction edge or within 0.3 eV of it, and at least four of those ionised. Even with their electrons kept at the defect, the nine fell by 25% on average (17% in HSE06 at those structures), and two by over 75%. ", "lab_check": "Nothing that this method gives for defects in this film has been checked against measurements. Against six measured amorphous oxides with Sn or Mg, HSE06's gaps were on average 31% too narrow, and HISS's and DD-PBE0's 12 and 15% off (root mean squares). What follows is of the same method in oxides of In, Ga and Zn alone. We found no measured barrier or rate that is known to be this defect's, so these values are unchecked. Models of films' anneals and transistors' drift that were built on like calculations have missed their tests against measurements.", "cell": {"atoms": "In50 Sc10 O90", "side_Å": 12.49, "film's_density_g/cm³": 6.45}, "site": "cell 1, site 101 (In4), an O that was chosen at random, apart from its cell's others, but its defect then led to a lower form of the cell, in which it needn't be a typical one", "charges": [{"charge": "+2", "start": {"vacant_O_site_in_the_perfect_film,_which_isn't_the_chosen_one": {"its_metals_(and_how_many_O_each_has)": "Sc at 2.02 Å (6 O), In at 2.03 Å (5 O), In at 2.20 Å (6 O), In at 2.63 Å (6 O)", "Bader_charge_e": -1.33, "electron's_potential_energy_over_the_mean_at_O_eV": 0.42}}, "search": "18 relaxations at neighbouring places, 22 NEBs and 17 saddles", "hops": [{"hop": "the vacancy moves", "saddles_on_the_way": 1, "film's_change": {"furthest_move": "O by 1.86 Å", "move_over_0.5_Å": "2 O", "bonds_broken": "2 In–O and 1 Sc–O", "bonds_made": "4 In–O"}, "saddle": {"its_unstable_mode_moves_most": "O", "moving_O's_metals": "Sc at 1.99 Å (5 O), In at 2.04 Å (5 O), In at 2.14 Å (6 O)", "atoms_within_3.5_Å_of_the_moving_O_xyz": "O 0.00 0.00 0.00; Sc 0.49 -0.20 1.92; In 0.08 -0.80 -1.88; In -1.30 1.70 -0.05; O -1.01 1.16 2.12; O -0.71 1.29 -2.23; O 1.53 -1.90 1.20; In -2.67 -1.44 -0.04; O 0.28 3.12 -0.14; O 1.74 -2.03 -1.64; O -1.87 -1.44 -2.09; In 2.96 -1.20 -0.07; O -3.17 0.64 -0.65; In 2.13 2.48 -0.70", "imaginary_wavenumber_cm⁻¹": 138}, "end": {"metals_about_the_emptied_site": "In2Sc2"}, "end_over_the_start_eV": {"r²SCAN": -0.74, "HSE06": -0.78, "DD-PBE0": -0.79, "HISS": -0.85, "HSE06, relaxed": -0.79}, "barrier_eV": {"r²SCAN": 0.24, "HSE06": 0.21, "DD-PBE0": 0.21, "HISS": 0.21, "HSE06, relaxed": 0.21}, "barrier's_range_across_methods": {"eV": 0.03, "percent_of_their_mean": 12}, "zero-point_change_eV": 0.0, "rates": {"100 °C": {"prefactor_THz": 3.4, "log10_of_the_rate_per_second": {"r²SCAN": 9.3, "HSE06": 9.7, "DD-PBE0": 9.7, "HISS": 9.7, "HSE06, relaxed": 9.6}, "range_in_decades": 0.4}, "250 °C": {"prefactor_THz": 3.6, "log10_of_the_rate_per_second": {"r²SCAN": 10.3, "HSE06": 10.5, "DD-PBE0": 10.5, "HISS": 10.5, "HSE06, relaxed": 10.5}, "range_in_decades": 0.3}, "400 °C": {"prefactor_THz": 3.7, "log10_of_the_rate_per_second": {"r²SCAN": 10.8, "HSE06": 11.0, "DD-PBE0": 11.0, "HISS": 11.0, "HSE06, relaxed": 11.0}, "range_in_decades": 0.2}}}, {"hop": "the vacancy moves", "saddles_on_the_way": 1, "film's_change": {"furthest_move": "O by 1.54 Å", "move_over_0.5_Å": "2 O", "bonds_broken": "2 In–O", "bonds_made": "1 In–O and 1 Sc–O"}, "saddle": {"its_unstable_mode_moves_most": "O", "moving_O's_metals": "In at 2.00 Å (5 O), In at 2.09 Å (6 O)", "atoms_within_3.5_Å_of_the_moving_O_xyz": "O 0.00 0.00 0.00; In 1.65 0.18 -1.11; In -1.92 -0.73 -0.41; O -1.69 -1.23 1.81; Sc -0.15 -2.45 1.45; O -1.24 -1.12 -2.51; O -1.23 -2.80 -0.28; In -1.12 2.01 -2.09; O 1.00 2.30 -1.85; O 3.14 1.37 -0.15; O 2.87 -1.66 -0.95; O -3.39 0.32 0.67", "imaginary_wavenumber_cm⁻¹": 150}, "end": {"metals_about_the_emptied_site": "In3"}, "end_over_the_start_eV": {"r²SCAN": 0.35, "HSE06": 0.34, "DD-PBE0": 0.34, "HISS": 0.36, "HSE06, relaxed": 0.34}, "barrier_eV": {"r²SCAN": 0.55, "HSE06": 0.58, "DD-PBE0": 0.58, "HISS": 0.65, "HSE06, relaxed": 0.59}, "barrier's_range_across_methods": {"eV": 0.1, "percent_of_their_mean": 17}, "zero-point_change_eV": -0.03, "rates": {"100 °C": {"prefactor_THz": 22.0, "log10_of_the_rate_per_second": {"r²SCAN": 5.9, "HSE06": 5.5, "DD-PBE0": 5.5, "HISS": 4.6, "HSE06, relaxed": 5.4}, "range_in_decades": 1.3}, "250 °C": {"prefactor_THz": 21.0, "log10_of_the_rate_per_second": {"r²SCAN": 8.0, "HSE06": 7.7, "DD-PBE0": 7.7, "HISS": 7.1, "HSE06, relaxed": 7.7}, "range_in_decades": 1.0}, "400 °C": {"prefactor_THz": 21.0, "log10_of_the_rate_per_second": {"r²SCAN": 9.2, "HSE06": 8.9, "DD-PBE0": 8.9, "HISS": 8.5, "HSE06, relaxed": 8.9}, "range_in_decades": 0.7}}}, {"hop": "the vacancy moves", "saddles_on_the_way": 1, "at_the_highest": "a rearrangement on the way", "film's_change": {"furthest_move": "O by 1.94 Å", "move_over_0.5_Å": "7 O and 4 In", "bonds_broken": "11 In–O and 1 Sc–O", "bonds_made": "7 In–O and 1 Sc–O"}, "saddle": {"its_unstable_mode_moves_most": "O", "moving_O's_metals": "In at 2.06 Å (4 O), In at 2.11 Å (5 O), Sc at 2.52 Å (6 O), In at 2.55 Å (6 O)", "atoms_within_3.5_Å_of_the_moving_O_xyz": "O 0.00 0.00 0.00; In -0.60 1.88 -0.60; In 0.60 -1.78 -0.97; Sc -1.81 -0.96 1.47; In 2.36 0.38 0.88; O -0.43 -2.60 0.86; O 1.07 1.36 2.18; O -0.38 1.42 -2.68; O 1.84 -1.38 2.11; In 1.61 0.90 -2.78; O 2.27 -1.05 -2.24; O 2.87 1.40 -1.08; O 0.80 3.29 0.11; O -2.85 -1.95 -0.05", "imaginary_wavenumber_cm⁻¹": 81}, "end": {"metals_about_the_emptied_site": "In4"}, "end_over_the_start_eV": {"r²SCAN": 0.16, "HSE06": 0.01, "DD-PBE0": 0.02, "HISS": -0.11, "HSE06, relaxed": 0.01}, "barrier_eV": {"r²SCAN": 0.68, "HSE06": 0.62, "DD-PBE0": 0.62, "HISS": 0.61, "HSE06, relaxed": 0.62}, "barrier's_range_across_methods": {"eV": 0.07, "percent_of_their_mean": 12}, "zero-point_change_eV": 0.02, "rates": {"100 °C": {"prefactor_THz": 7.7, "log10_of_the_rate_per_second": {"r²SCAN": 3.7, "HSE06": 4.5, "DD-PBE0": 4.5, "HISS": 4.7, "HSE06, relaxed": 4.5}, "range_in_decades": 1.0}, "250 °C": {"prefactor_THz": 9.2, "log10_of_the_rate_per_second": {"r²SCAN": 6.4, "HSE06": 7.0, "DD-PBE0": 7.0, "HISS": 7.1, "HSE06, relaxed": 7.0}, "range_in_decades": 0.7}, "400 °C": {"prefactor_THz": 9.9, "log10_of_the_rate_per_second": {"r²SCAN": 7.9, "HSE06": 8.3, "DD-PBE0": 8.3, "HISS": 8.4, "HSE06, relaxed": 8.3}, "range_in_decades": 0.6}}}]}, {"charge": "0", "start": {"vacant_O_site_in_the_perfect_film": {"its_metals_(and_how_many_O_each_has)": "In at 2.07 Å (6 O), In at 2.07 Å (5 O), In at 2.11 Å (5 O), In at 2.32 Å (5 O)", "Bader_charge_e": -1.28, "electron's_potential_energy_over_the_mean_at_O_eV": -0.42}, "trapped_electrons": {"of_the_highest_filled_level": "In with 4 O has 18% (and gains 0.62 e), In with 5 O has 14% (and gains 0.45 e)", "closest_of_those_metals": "In–In at 2.86 Å, against 3.54 in the perfect film"}}, "search": "12 relaxations at neighbouring places, 11 NEBs and 11 saddles", "ionising": "It can give electrons to the conduction band. In r²SCAN the lowest such way found has its top 0.73 eV over the start. That is only an upper bound, and has no rate, since the band lies well over its true edge at this k-point. That way is lower than any hop that was found at this charge, so in r²SCAN it would probably ionise first.", "hops": [{"hop": "the vacancy moves", "saddles_on_the_way": 2, "film's_change": {"furthest_move": "O by 2.02 Å", "move_over_0.5_Å": "2 O and 1 In", "bonds_broken": "4 In–O", "bonds_made": "3 In–O"}, "saddle": {"its_unstable_mode_moves_most": "O", "moving_O's_metals": "In at 2.09 Å (5 O), In at 2.11 Å (5 O), In at 2.44 Å (5 O)", "atoms_within_3.5_Å_of_the_moving_O_xyz": "O 0.00 0.00 0.00; In 0.58 -0.49 1.95; In -0.38 -0.78 -1.93; In -2.24 0.92 0.25; In 2.57 -0.66 -0.67; O -0.99 2.43 1.09; O -2.17 0.41 -1.83; In 0.91 2.83 -0.14; O 2.21 -1.61 1.21; O 1.27 -2.31 -1.44; O -2.65 -0.87 1.14; In -1.61 -2.57 0.64; O -0.16 2.66 -1.88; O -0.84 0.45 3.15", "imaginary_wavenumber_cm⁻¹": 189}, "end": {"trapped_electrons": {"of_the_highest_filled_level": "In with 4 O has 29% (and gains 0.90 e), In with 5 O has 7% (and gains 0.18 e)", "closest_of_those_metals": "In–In at 3.49 Å, against 4.11 in the perfect film"}, "metals_about_the_emptied_site": "In3"}, "end_over_the_start_eV": {"r²SCAN": 0.63, "HSE06": 0.59, "DD-PBE0": 0.59, "HISS": 0.59, "HSE06, relaxed": 0.58}, "barrier_eV": {"r²SCAN": 1.38, "HSE06": 1.5, "DD-PBE0": 1.55, "HISS": 1.88, "HSE06, relaxed": 1.5}, "barrier's_range_across_methods": {"eV": 0.5, "percent_of_their_mean": 32}, "zero-point_change_eV": -0.01, "rates": {"100 °C": {"prefactor_THz": 17.0, "log10_of_the_rate_per_second": {"DD-PBE0": -7.7}}, "250 °C": {"prefactor_THz": 17.0, "log10_of_the_rate_per_second": {"DD-PBE0": -1.7}}, "400 °C": {"prefactor_THz": 17.0, "log10_of_the_rate_per_second": {"DD-PBE0": 1.6}}}, "notes": ["At the saddle, in r²SCAN, HSE06, HISS and relaxed HSE06, the highest filled level lies over the conduction edge or within 0.3 eV of it, so in a larger cell the band may take its electrons."]}], "notes": ["The search went on past any minimum in which its electrons stayed on the same two metals, or in the same lone pair of a Sn, Sb or Ge, and counted that as its own site."]}], "note_on_the_runs": "A run of rough relaxations has up to four, with the time of all and the steps of the longest.", "run_times": ["rough r²SCAN relaxations of a search, in our DFT code, 23 runs (149 atoms): 242 to 1,001 s each on 4 vCPUs (AMD EPYC, Intel Xeon).", "rough r²SCAN bands, with their saddles and descents, in our DFT code, 104 runs (149 atoms): 140 to 8,948 s each on 4 vCPUs (AMD EPYC, AMD EPYC 9755, Intel Xeon).", "r²SCAN saddle search and single point, in our DFT code, 5 runs (149 atoms): 271 to 961 s each on 8 vCPUs (AMD EPYC, Intel Xeon).", "single points in HSE06, DD-PBE0, HISS, with the search for lower states, in our DFT code, 8 runs (149 atoms): 39 to 108 s each on one H100.", "HSE06 saddle search and single point, in our DFT code, 4 runs (149 atoms): 27 to 31 s each on one H100.", "r²SCAN relaxation and single point, in our DFT code, 4 runs (149 atoms): 357 to 1,379 s each on 8 vCPUs (Intel Xeon).", "HSE06 relaxation and single point, in our DFT code, 4 runs (149 atoms): 20 to 21 s each on one H100.", "the whole cell's rough r²SCAN force constants, by finite differences, in our DFT code, 6 runs (149 atoms): 140 to 186 s each on one H100."]}